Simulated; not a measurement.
{"formula": "CaV2O2F8", "space_group": "C2/m", "property": "orbital make-up of the electronic states", "method": {"name": "r²SCAN+rVV10, with Löwdin's projections of the states", "program": "our DFT code", "known_error": "In our tests on 61 crystals, our DFT code and VASP agreed within 0.05 eV on a centre and 1 point on a share nine times in ten, but another choice of orbitals often changes a share by 10 to 60% of itself, and typically moves a centre by 0.1 eV, or by 0.3 for an early metal's d and 0.7 for a metal's p."}, "notes": ["Our DFT code projects the states on free atoms' orbitals, made orthogonal by Löwdin's method, and our own script averages over energy, so counts and shares are approximate.", "A shell's centre is the mean energy of the middle 80% of its filled states, over all its element's atoms, and its marks are the means around their 10% and 90% points. Its count includes its share of the bonds, so a formally empty shell has one too.", "What a shell has below the lowest energy that is counted, as in the 2s bands of N, O and F, is left out, so its count can be short.", "Energies are from the valence-band top, and states are counted down to −12 eV. A shell may have gaps between its marks, so its centre is a mean and needn't be a level. Weight in a distant band can pull a mark far out, and the centre too.", "The shares of the highest filled and the lowest empty state are means over any states that are degenerate with them. Those within 0.3 eV can differ, since a flatter band nearby can outweigh that state.", "The rest of the states lies in shells that aren't named, such as most elements' outer s, or in no orbital, as between the atoms. Most metals' empty p shells aren't projected on, so their neighbours' counts and shares take in part of that weight.", "The empty d shell of Ca is projected on for the shares, and not for the counts.", "The d shell of Ca is wide enough to take in part of the neighbours' states, so its weight in the filled states can be too high.", "The remaining notes are on the crystal's structure and ground state.", "In our tests on thirteen oxides of pentavalent V, the gap in r²SCAN was from 13% narrower than the measured one to 30% wider, and more often wider."], "values": {"filled_shells": {"V 3d": {"electrons_per_atom": 2.8, "centre_eV": -2.76, "lower_mark_eV": -3.9, "upper_mark_eV": -0.7}, "O 2p": {"electrons_per_atom": 4.3, "centre_eV": -1.02, "lower_mark_eV": -2.6, "upper_mark_eV": -0.1}, "F 2p": {"electrons_per_atom": 5.6, "centre_eV": -2.14, "lower_mark_eV": -3.8, "upper_mark_eV": -0.6}}, "shares_within_0.3_eV_of_the_valence_band_top_percent": {"O 2p": 48, "F 2p": 43, "V 3d": 8, "the rest": 1}, "shares_within_0.3_eV_of_the_conduction_band_bottom_percent": {"V 3d": 80, "F 2p": 18, "Ca 3d": 1, "the rest": 2}, "shares_of_the_highest_filled_state_percent": {"O 2p": 55, "F 2p": 33, "V 3d": 11, "the rest": 1}, "shares_of_the_lowest_empty_state_percent": {"V 3d": 81, "F 2p": 15, "Ca 3d": 3, "the rest": 2}}, "structure": {"cell": {"a": 7.203, "b": 7.286, "c": 7.346, "beta": 114.72}, "sites": [["Ca", "2a", 0, 0, 0], ["V", "4i", 0.3471, 0, 0.7496], ["O", "4i", 0.3286, 0, 0.5317], ["F", "4i", 0.0877, 0, 0.7233], ["F", "4i", 0.3722, 0, 0.0897], ["F", "8j", 0.1428, 0.2565, 0.1939]], "relaxed_in": "r²SCAN+rVV10", "starting_structure": "a guess, made by putting other elements into another crystal's structure, and relaxing or resizing it with learned potentials"}, "ground_state": {"method": "r²SCAN+rVV10", "program": "our DFT code", "energy_above_hull_meV_per_atom": 0, "magnetic_order": "none"}, "run_times": {"this_property": ["Our DFT code, r²SCAN+rVV10 single point with density of states, 2 runs (13 atoms, 100 k-points, 1,296-point k-mesh for the density of states): 17 to 22 s each on 16 vCPUs (AMD EPYC).", "Of these, the runs added for the analysis of the shells (methods run: r²SCAN+rVV10) used 5.9 vCPU-minutes.", "Of these, the runs added for the analysis of the band edges (methods run: r²SCAN+rVV10) used 4.5 vCPU-minutes.", "A calculation may also rest on runs that weren't added for it."]}}